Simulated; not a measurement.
{"series": "Thermal ALD from Ru(acac)2(CO)2 and Al(CH3)3 and then H2", "what_changes": "the film or its face", "about": "These values are gathered from the members' own records, and the series may have further members that aren't given here. A pair of members is compared in the methods that have both. The methods disagree on it if two put it in opposite orders, each by more than any stated margin, and it's otherwise too close to tell if one is within that margin. Signs are counted likewise. A percentage is null where the mean size is within the margin. Agreement between methods doesn't show that they're right.", "quantities": [{"quantity": "the lowest temperature at which one dose of the precursor by itself leaves a C atom a nm² in broken ligands, in K", "methods_and_checks": ["Our own mean-field simulations of thermal ALD on one face of the film, every 25 °C from 50 to 650 °C, with rate constants from plane-wave DFT: rev-vdW-DF2's structures and vibrations, and each functional's single points. Doses are 10 Pa of the precursor for 2 s and 100 Pa of each co-reactant for 10 s. optB88-vdW is close kin to rev-vdW-DF2, and RPBE has no dispersion, which can give a molecule a false barrier to landing. The model has only the film's own surface and buries free carbon only where a quantity says so, so it can miss the decomposition that ends a real window. It assumes that by-products never return, so that an uphill cycle can run, that a dose of Si or B limits itself, and that just one layer of a compound film can react in a cycle, and mixes freely. It also assumes that H and a co-reactant's own species don't crowd the precursor's, though in DFT's layers they do. Many windows rest on that, so a note gives rev-vdW-DF2's value with shared crowding where it differs. Each cycle has its own list of steps, whose choice can change a carbon-bearing precursor's growth hundreds of times, and decide whether there is any. A full layer can jam, since a step's products need their whole size in it, which can give a false lack of growth. Growth can be very sensitive to those sizes: making one residue 7% smaller cut one cycle's a hundredfold, and giving fragments that differ only in H their own sizes, in place of one, moved some onsets by over 200 K, in several functionals alike. Growth counts as the film's where it's near its composition, the precursor doesn't go on depositing with its residues, and no one foreign solid stays favoured, with over one atom a nm² of its foreign elements on the face, through all the doses (in unlimited growth, the precursor's) of the last cycle, or of most of the last ones where they swing. One usually is after some dose, so a real film may be impure. Growth doesn't count as self-limited where a longer dose of the precursor, or of a co-reactant with Al or Zn, was found to raise the deposit steeply, to several layers. All four functionals put every checked deposition from a halide, a carbonyl or RuO4 too far uphill, by about half of its enthalpy's mean size, so a lack of growth, or etching, may be false even where they agree. This model missed our pass mark against published processes (70% of each outcome right, and temperatures within 50 K, better than guessing their median and 75% in order). So did an earlier version, whose cases guided its changes. It ran at its own doses, on flat faces, and is fitted to no case, but wasn't built blind to any. Growth counted, self-limited or not, at any temperature that the paper tried, unless one foreign solid stayed favoured. The figures are rev-vdW-DF2's. Its new cases are too few for a pass. Of 6 processes that grew the metal, it grew it in 3, but all of those are just old cases with one more dose. In 6 that grew an oxide or a nitride, it grew no metal, but nothing else either. For 7 precursors, its temperatures of decomposition were a mean 219 K from the published ones (42% of the absolute temperature; +162 K with its sign), or 120 K (23%; +40 K) if their carbon can become graphite, against 85 K for guessing their median. Many of the published ones are only upper bounds, and one is disputed. On the old cases, which are no test of the changes, it grew the metal in 19 of the 24 that did (RPBE in 4, and rev-vdW-DF2 in 2 if every adsorbate crowds every other), and wrongly in 3 of the 11 that didn't. It was off by 78 K (16%; +58 K) in 18 lowest reported temperatures of growth, against 47 K for guessing, and by 267 K (50%; +255 K) in 8 of decomposition, or 126 K (24%; +37 K) with graphite, against 86 K. Temperatures outside 50 to 650 °C count as those ends, and without graphite 9 of the 15 precursors didn't decompose below 650 °C. Most of the processes that grew the metal burn the ligands of Ru, Rh or Ir, and none confirms the model's growth from a chloride, or of a silicide or an aluminide. The model also missed our pass mark on published processes for Co, Cu, Ni, Pt, W and four nitrides, with no silicide or aluminide among them. They were listed beforehand, but the model was then changed after runs on closely related cycles, and a few weren't calculated. In rev-vdW-DF2 it grew the metal in 13 of 15 that did (7 if every adsorbate crowds every other, and 4 in RPBE), though two of those were only a Cu precursor's own decomposition. The count stayed at 13 until more of nitrogen's steps were added, which made it 14, but that came after these results had been seen, so the gain is no test. It grew the metal in just 2 of 12 more that had been set aside as poorer tests. It grew a conducting nitride in 2 of 10 that did, and only from 450 °C. Of 28 that gave an oxide, another nitride or nothing, it wrongly grew the conductor in 11 (4 with that crowding), and nothing in 14. With O₂ or O₃ as the only co-reactant, all 12 processes of Co, Cu, Ni and W really gave oxides, but it gave the metal in 7. It was off by a mean 122 K (23% of the absolute temperature; +89 K with its sign) in 11 lowest reported temperatures of growth, most of all on the nitrides, against 79 K for guessing their median. In 11 temperatures of decomposition, many only bounds and none on Cu or Ni, it was off by 264 K (51%; +264 K), or 135 K (26%; +84 K) with graphite, against 66 K. Those figures count as 650 °C the 2 that didn't grow below that, and the 7 that didn't decompose (1 with graphite)."], "members": [{"member": "RuAl(100)", "note": "Perhaps lower in rev-vdW-DF2, r²SCAN+rVV10, optB88-vdW and RPBE. As the precursor lands, a ligand already lets go of much of its hold on the metal, so its binding includes that, and its first barriers aren't those of the whole molecule. Whether a search finds such a form is partly chance, and can make similar precursors' binding differ by over 2 eV. The precursor's carbon has no sink in the model's main runs, so any that stays shuts the face, and limits the growth by assumption. A lack of deposition by the precursor alone, or a window's upper end, is therefore no sign that it's stable. In the other limit, if its carbon can also become graphite with no barrier, which may be too easy, the precursor alone still stops up to 650 °C in rev-vdW-DF2. Other residues, or fragments that don't reach bare C, can still shut the face, so that is no sign of stability either. Near or below the simulated amounts of O*, DFT's layers rebuild the face or react, so their saturation is unsure, and a real face may go on reacting.", "rev-vdW-DF2": 323.0, "r²SCAN+rVV10": 323.0, "optB88-vdW": 323.0, "RPBE": 323.0}, {"member": "RuAl(110)", "note": "None up to 923 K in RPBE. Perhaps lower in rev-vdW-DF2, r²SCAN+rVV10 and optB88-vdW. The precursor's carbon has no sink in the model's main runs, so any that stays shuts the face, and limits the growth by assumption. A lack of deposition by the precursor alone, or a window's upper end, is therefore no sign that it's stable. In the other limit, if its carbon can also become graphite with no barrier, which may be too easy, the precursor alone first goes on depositing at 450 °C in rev-vdW-DF2. Only bare C atoms and chains become graphite, so any other fragments can jam the face, and delay that by over 100 K.", "rev-vdW-DF2": 323.0, "r²SCAN+rVV10": 323.0, "optB88-vdW": 323.0}], "agreement": {"margin": 25.0, "all methods but RPBE": {"on_each_member's_sign": {"agree": 2, "disagree": 0}, "on_each_pair's_order": {"agree": 0, "disagree": 0, "too_close_to_tell": 1}}, "all methods": {"on_each_member's_sign": {"agree": 2, "disagree": 0}, "on_each_pair's_order": {"agree": 0, "disagree": 0, "too_close_to_tell": 1}}, "r²SCAN+rVV10 against rev-vdW-DF2": {"on_each_member's_sign": {"agree": 2, "disagree": 0}, "on_each_pair's_order": {"agree": 0, "disagree": 0, "too_close_to_tell": 1}, "mean_difference": 0.0, "mean_absolute_difference_as_percent_of_the_mean_size": 0.0, "mean_absolute_difference_in_changes_between_members_as_percent_of_their_mean_size": null}, "optB88-vdW against rev-vdW-DF2": {"on_each_member's_sign": {"agree": 2, "disagree": 0}, "on_each_pair's_order": {"agree": 0, "disagree": 0, "too_close_to_tell": 1}, "mean_difference": 0.0, "mean_absolute_difference_as_percent_of_the_mean_size": 0.0, "mean_absolute_difference_in_changes_between_members_as_percent_of_their_mean_size": null}}}, {"quantity": "the lowest temperature at which the precursor by itself goes on depositing if its carbon can also become graphite with no barrier, in K", "methods_and_checks": ["Our own mean-field simulations of thermal ALD on one face of the film, every 25 °C from 50 to 650 °C, with rate constants from plane-wave DFT: rev-vdW-DF2's structures and vibrations, and each functional's single points. Doses are 10 Pa of the precursor for 2 s and 100 Pa of each co-reactant for 10 s. optB88-vdW is close kin to rev-vdW-DF2, and RPBE has no dispersion, which can give a molecule a false barrier to landing. The model has only the film's own surface and buries free carbon only where a quantity says so, so it can miss the decomposition that ends a real window. It assumes that by-products never return, so that an uphill cycle can run, that a dose of Si or B limits itself, and that just one layer of a compound film can react in a cycle, and mixes freely. It also assumes that H and a co-reactant's own species don't crowd the precursor's, though in DFT's layers they do. Many windows rest on that, so a note gives rev-vdW-DF2's value with shared crowding where it differs. Each cycle has its own list of steps, whose choice can change a carbon-bearing precursor's growth hundreds of times, and decide whether there is any. A full layer can jam, since a step's products need their whole size in it, which can give a false lack of growth. Growth can be very sensitive to those sizes: making one residue 7% smaller cut one cycle's a hundredfold, and giving fragments that differ only in H their own sizes, in place of one, moved some onsets by over 200 K, in several functionals alike. Growth counts as the film's where it's near its composition, the precursor doesn't go on depositing with its residues, and no one foreign solid stays favoured, with over one atom a nm² of its foreign elements on the face, through all the doses (in unlimited growth, the precursor's) of the last cycle, or of most of the last ones where they swing. One usually is after some dose, so a real film may be impure. Growth doesn't count as self-limited where a longer dose of the precursor, or of a co-reactant with Al or Zn, was found to raise the deposit steeply, to several layers. All four functionals put every checked deposition from a halide, a carbonyl or RuO4 too far uphill, by about half of its enthalpy's mean size, so a lack of growth, or etching, may be false even where they agree. This model missed our pass mark against published processes (70% of each outcome right, and temperatures within 50 K, better than guessing their median and 75% in order). So did an earlier version, whose cases guided its changes. It ran at its own doses, on flat faces, and is fitted to no case, but wasn't built blind to any. Growth counted, self-limited or not, at any temperature that the paper tried, unless one foreign solid stayed favoured. The figures are rev-vdW-DF2's. Its new cases are too few for a pass. Of 6 processes that grew the metal, it grew it in 3, but all of those are just old cases with one more dose. In 6 that grew an oxide or a nitride, it grew no metal, but nothing else either. For 7 precursors, its temperatures of decomposition were a mean 219 K from the published ones (42% of the absolute temperature; +162 K with its sign), or 120 K (23%; +40 K) if their carbon can become graphite, against 85 K for guessing their median. Many of the published ones are only upper bounds, and one is disputed. On the old cases, which are no test of the changes, it grew the metal in 19 of the 24 that did (RPBE in 4, and rev-vdW-DF2 in 2 if every adsorbate crowds every other), and wrongly in 3 of the 11 that didn't. It was off by 78 K (16%; +58 K) in 18 lowest reported temperatures of growth, against 47 K for guessing, and by 267 K (50%; +255 K) in 8 of decomposition, or 126 K (24%; +37 K) with graphite, against 86 K. Temperatures outside 50 to 650 °C count as those ends, and without graphite 9 of the 15 precursors didn't decompose below 650 °C. Most of the processes that grew the metal burn the ligands of Ru, Rh or Ir, and none confirms the model's growth from a chloride, or of a silicide or an aluminide. The model also missed our pass mark on published processes for Co, Cu, Ni, Pt, W and four nitrides, with no silicide or aluminide among them. They were listed beforehand, but the model was then changed after runs on closely related cycles, and a few weren't calculated. In rev-vdW-DF2 it grew the metal in 13 of 15 that did (7 if every adsorbate crowds every other, and 4 in RPBE), though two of those were only a Cu precursor's own decomposition. The count stayed at 13 until more of nitrogen's steps were added, which made it 14, but that came after these results had been seen, so the gain is no test. It grew the metal in just 2 of 12 more that had been set aside as poorer tests. It grew a conducting nitride in 2 of 10 that did, and only from 450 °C. Of 28 that gave an oxide, another nitride or nothing, it wrongly grew the conductor in 11 (4 with that crowding), and nothing in 14. With O₂ or O₃ as the only co-reactant, all 12 processes of Co, Cu, Ni and W really gave oxides, but it gave the metal in 7. It was off by a mean 122 K (23% of the absolute temperature; +89 K with its sign) in 11 lowest reported temperatures of growth, most of all on the nitrides, against 79 K for guessing their median. In 11 temperatures of decomposition, many only bounds and none on Cu or Ni, it was off by 264 K (51%; +264 K), or 135 K (26%; +84 K) with graphite, against 66 K. Those figures count as 650 °C the 2 that didn't grow below that, and the 7 that didn't decompose (1 with graphite)."], "members": [{"member": "RuAl(100)", "note": "No temperature can be given in rev-vdW-DF2, r²SCAN+rVV10 and optB88-vdW. As the precursor lands, a ligand already lets go of much of its hold on the metal, so its binding includes that, and its first barriers aren't those of the whole molecule. Whether a search finds such a form is partly chance, and can make similar precursors' binding differ by over 2 eV. The precursor's carbon has no sink in the model's main runs, so any that stays shuts the face, and limits the growth by assumption. A lack of deposition by the precursor alone, or a window's upper end, is therefore no sign that it's stable. In the other limit, if its carbon can also become graphite with no barrier, which may be too easy, the precursor alone still stops up to 650 °C in rev-vdW-DF2. Other residues, or fragments that don't reach bare C, can still shut the face, so that is no sign of stability either. Near or below the simulated amounts of O*, DFT's layers rebuild the face or react, so their saturation is unsure, and a real face may go on reacting.", "RPBE": 898.0}, {"member": "RuAl(110)", "note": "No temperature can be given in RPBE. With shared crowding, 698 K. The precursor's carbon has no sink in the model's main runs, so any that stays shuts the face, and limits the growth by assumption. A lack of deposition by the precursor alone, or a window's upper end, is therefore no sign that it's stable. In the other limit, if its carbon can also become graphite with no barrier, which may be too easy, the precursor alone first goes on depositing at 450 °C in rev-vdW-DF2. Only bare C atoms and chains become graphite, so any other fragments can jam the face, and delay that by over 100 K.", "rev-vdW-DF2": 723.0, "r²SCAN+rVV10": 773.0, "optB88-vdW": 773.0}]}, {"quantity": "the width of the film's window of self-limited growth up to 400 °C, in K (25 for each temperature in it)", "methods_and_checks": ["Our own mean-field simulations of thermal ALD on one face of the film, every 25 °C from 50 to 650 °C, with rate constants from plane-wave DFT: rev-vdW-DF2's structures and vibrations, and each functional's single points. Doses are 10 Pa of the precursor for 2 s and 100 Pa of each co-reactant for 10 s. optB88-vdW is close kin to rev-vdW-DF2, and RPBE has no dispersion, which can give a molecule a false barrier to landing. The model has only the film's own surface and buries free carbon only where a quantity says so, so it can miss the decomposition that ends a real window. It assumes that by-products never return, so that an uphill cycle can run, that a dose of Si or B limits itself, and that just one layer of a compound film can react in a cycle, and mixes freely. It also assumes that H and a co-reactant's own species don't crowd the precursor's, though in DFT's layers they do. Many windows rest on that, so a note gives rev-vdW-DF2's value with shared crowding where it differs. Each cycle has its own list of steps, whose choice can change a carbon-bearing precursor's growth hundreds of times, and decide whether there is any. A full layer can jam, since a step's products need their whole size in it, which can give a false lack of growth. Growth can be very sensitive to those sizes: making one residue 7% smaller cut one cycle's a hundredfold, and giving fragments that differ only in H their own sizes, in place of one, moved some onsets by over 200 K, in several functionals alike. Growth counts as the film's where it's near its composition, the precursor doesn't go on depositing with its residues, and no one foreign solid stays favoured, with over one atom a nm² of its foreign elements on the face, through all the doses (in unlimited growth, the precursor's) of the last cycle, or of most of the last ones where they swing. One usually is after some dose, so a real film may be impure. Growth doesn't count as self-limited where a longer dose of the precursor, or of a co-reactant with Al or Zn, was found to raise the deposit steeply, to several layers. All four functionals put every checked deposition from a halide, a carbonyl or RuO4 too far uphill, by about half of its enthalpy's mean size, so a lack of growth, or etching, may be false even where they agree. This model missed our pass mark against published processes (70% of each outcome right, and temperatures within 50 K, better than guessing their median and 75% in order). So did an earlier version, whose cases guided its changes. It ran at its own doses, on flat faces, and is fitted to no case, but wasn't built blind to any. Growth counted, self-limited or not, at any temperature that the paper tried, unless one foreign solid stayed favoured. The figures are rev-vdW-DF2's. Its new cases are too few for a pass. Of 6 processes that grew the metal, it grew it in 3, but all of those are just old cases with one more dose. In 6 that grew an oxide or a nitride, it grew no metal, but nothing else either. For 7 precursors, its temperatures of decomposition were a mean 219 K from the published ones (42% of the absolute temperature; +162 K with its sign), or 120 K (23%; +40 K) if their carbon can become graphite, against 85 K for guessing their median. Many of the published ones are only upper bounds, and one is disputed. On the old cases, which are no test of the changes, it grew the metal in 19 of the 24 that did (RPBE in 4, and rev-vdW-DF2 in 2 if every adsorbate crowds every other), and wrongly in 3 of the 11 that didn't. It was off by 78 K (16%; +58 K) in 18 lowest reported temperatures of growth, against 47 K for guessing, and by 267 K (50%; +255 K) in 8 of decomposition, or 126 K (24%; +37 K) with graphite, against 86 K. Temperatures outside 50 to 650 °C count as those ends, and without graphite 9 of the 15 precursors didn't decompose below 650 °C. Most of the processes that grew the metal burn the ligands of Ru, Rh or Ir, and none confirms the model's growth from a chloride, or of a silicide or an aluminide. The model also missed our pass mark on published processes for Co, Cu, Ni, Pt, W and four nitrides, with no silicide or aluminide among them. They were listed beforehand, but the model was then changed after runs on closely related cycles, and a few weren't calculated. In rev-vdW-DF2 it grew the metal in 13 of 15 that did (7 if every adsorbate crowds every other, and 4 in RPBE), though two of those were only a Cu precursor's own decomposition. The count stayed at 13 until more of nitrogen's steps were added, which made it 14, but that came after these results had been seen, so the gain is no test. It grew the metal in just 2 of 12 more that had been set aside as poorer tests. It grew a conducting nitride in 2 of 10 that did, and only from 450 °C. Of 28 that gave an oxide, another nitride or nothing, it wrongly grew the conductor in 11 (4 with that crowding), and nothing in 14. With O₂ or O₃ as the only co-reactant, all 12 processes of Co, Cu, Ni and W really gave oxides, but it gave the metal in 7. It was off by a mean 122 K (23% of the absolute temperature; +89 K with its sign) in 11 lowest reported temperatures of growth, most of all on the nitrides, against 79 K for guessing their median. In 11 temperatures of decomposition, many only bounds and none on Cu or Ni, it was off by 264 K (51%; +264 K), or 135 K (26%; +84 K) with graphite, against 66 K. Those figures count as 650 °C the 2 that didn't grow below that, and the 7 that didn't decompose (1 with graphite)."], "members": [{"member": "RuAl(100)", "note": "As the precursor lands, a ligand already lets go of much of its hold on the metal, so its binding includes that, and its first barriers aren't those of the whole molecule. Whether a search finds such a form is partly chance, and can make similar precursors' binding differ by over 2 eV. The precursor's carbon has no sink in the model's main runs, so any that stays shuts the face, and limits the growth by assumption. A lack of deposition by the precursor alone, or a window's upper end, is therefore no sign that it's stable. In the other limit, if its carbon can also become graphite with no barrier, which may be too easy, the precursor alone still stops up to 650 °C in rev-vdW-DF2. Other residues, or fragments that don't reach bare C, can still shut the face, so that is no sign of stability either. Near or below the simulated amounts of O*, DFT's layers rebuild the face or react, so their saturation is unsure, and a real face may go on reacting.", "rev-vdW-DF2": 0.0, "r²SCAN+rVV10": 0.0, "optB88-vdW": 0.0, "RPBE": 0.0}, {"member": "RuAl(110)", "note": "With shared crowding, 25 K. The precursor's carbon has no sink in the model's main runs, so any that stays shuts the face, and limits the growth by assumption. A lack of deposition by the precursor alone, or a window's upper end, is therefore no sign that it's stable. In the other limit, if its carbon can also become graphite with no barrier, which may be too easy, the precursor alone first goes on depositing at 450 °C in rev-vdW-DF2. Only bare C atoms and chains become graphite, so any other fragments can jam the face, and delay that by over 100 K.", "rev-vdW-DF2": 0.0, "r²SCAN+rVV10": 0.0, "optB88-vdW": 0.0, "RPBE": 0.0}], "agreement": {"margin": 25.0, "all methods but RPBE": {"on_each_member's_sign": {"agree": 0, "disagree": 0, "too_close_to_tell": 2}, "on_each_pair's_order": {"agree": 0, "disagree": 0, "too_close_to_tell": 1}}, "all methods": {"on_each_member's_sign": {"agree": 0, "disagree": 0, "too_close_to_tell": 2}, "on_each_pair's_order": {"agree": 0, "disagree": 0, "too_close_to_tell": 1}}, "r²SCAN+rVV10 against rev-vdW-DF2": {"on_each_member's_sign": {"agree": 0, "disagree": 0, "too_close_to_tell": 2}, "on_each_pair's_order": {"agree": 0, "disagree": 0, "too_close_to_tell": 1}, "mean_difference": 0.0, "mean_absolute_difference_as_percent_of_the_mean_size": null, "mean_absolute_difference_in_changes_between_members_as_percent_of_their_mean_size": null}, "optB88-vdW against rev-vdW-DF2": {"on_each_member's_sign": {"agree": 0, "disagree": 0, "too_close_to_tell": 2}, "on_each_pair's_order": {"agree": 0, "disagree": 0, "too_close_to_tell": 1}, "mean_difference": 0.0, "mean_absolute_difference_as_percent_of_the_mean_size": null, "mean_absolute_difference_in_changes_between_members_as_percent_of_their_mean_size": null}, "RPBE against rev-vdW-DF2": {"on_each_member's_sign": {"agree": 0, "disagree": 0, "too_close_to_tell": 2}, "on_each_pair's_order": {"agree": 0, "disagree": 0, "too_close_to_tell": 1}, "mean_difference": 0.0, "mean_absolute_difference_as_percent_of_the_mean_size": null, "mean_absolute_difference_in_changes_between_members_as_percent_of_their_mean_size": null}}}]}